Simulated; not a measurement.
{"material": "P4₂/nmc HfO₂(100) on P-62m NaO(10-10)", "family": "junctions of semiconductors and insulators", "design": {"substrate": "NaO", "film": "HfO2 P4_2/nmc", "fit": 1}, "method": "One abrupt interface between two stoichiometric slabs in vacuum, at 0 K, with the film strained to the substrate. Indices are on the axes of each space group's standard setting. Each crystal was relaxed beforehand in r²SCAN+rVV10 in VASP. The learned potential PET-MAD ranked its faces and endings, and with D3 chose the arrangement, and but for magnetic metals and some other magnets set the film's thinning and inner displacements and each slab's far face, which DFT holds as they are. r²SCAN+rVV10 in our DFT code (PAW, 480 eV, dipole correction) relaxed up to 6 Å on each side of the interface, and the same atoms of each slab alone, for up to three pairs of endings. The values are those of the pair with the highest work of separation less the cost of its two cuts, which is the potential's less what the bare slabs gain in DFT. Band edges are those of the unstrained bulk crystals in HSE06, plus any spin–orbit shift from r²SCAN in VASP, lined up by the atoms' potentials in each slab's middle, and followed to the interface along any field there.", "check_against_measurements": {"summary": "The valence offsets were compared with published measurements on 103 pairs, whatever face was measured, and the conduction offsets on 40, many of them derived from measured gaps. They were 0.91 and 0.93 eV off (root mean square). Half of the valence offsets were within 0.38 eV, but 19 missed by over 1 eV, and the worst by 3.9 eV. Sorted afterwards, those with a face that is said to be made neutral by a partly filled plane, or with a warning of a field, did no better than predicting no change, and those with a gap of over 6 eV were about 1.2 eV off. The work and the dipole are unchecked. About a fifth of the library was added after this comparison: most of its magnets, ordered alloys and semimetals, every crystal of over 24 atoms, and those with Pr, Nd or a noble gas.", "properties": {"valence offset": {"bar": "missed, with a mean error in a change of 0.92 eV, against a bar of 0.35 and 1.76 for predicting no change", "least_change_taken_as_resolved": "0.95 eV"}, "conduction offset": {"bar": "missed, with a mean error in a change of 0.70 eV, against a bar of 0.35 and 1.42 for predicting no change", "least_change_taken_as_resolved": "0.95 eV"}}}, "warnings": ["Nothing tests how far the two crystals would react in time, or whether this interface could be grown. Other faces, endings or oxygen contents can give very different values."], "caution": "Some of these results are doubtful; see the notes after them.", "substrate": {"formula": "NaO", "space_group": "P-62m", "lattice_lengths_A": [6.106, 6.106, 4.4], "face": "(10-10)", "cells_in_the_ending": 1, "outer_planes_before_relaxing": "NaO₂, Na at 0.3 Å, Na₂O₂ at 1.9 Å", "on_the_relaxed_bare_face": "each element's outermost atom lies at a depth of 0.0 Å for Na and 0.4 Å for O", "hse06_gap_eV": 3.98, "r2scan_rvv10_gap_without_spin_orbit_coupling_eV": 2.45, "spin_orbit_coupling_included": false, "bare_ionisation_energy_eV": 4.02, "bare_electron_affinity_eV": 0.04}, "film": {"formula": "HfO2", "space_group": "P4_2/nmc", "lattice_lengths_A": [3.564, 3.564, 5.152], "face": "(100)", "cells_in_the_ending": 1, "outer_planes_before_relaxing": "HfO₂, HfO₂ at 1.8 Å", "on_the_relaxed_bare_face": "each element's outermost atom lies at a depth of 0.0 Å for O and 0.3 Å for Hf", "note": "The lattice lengths are the unstrained crystal's, and the bare levels the strained film's.", "hse06_gap_eV": 6.3, "r2scan_rvv10_gap_without_spin_orbit_coupling_eV": 5.16, "spin_orbit_coupling_included": true, "bare_ionisation_energy_eV": 6.93, "bare_electron_affinity_eV": 0.62}, "fit": "3 cells of HfO₂(100) on 2 of NaO(10-10), with [011] along [1-210], in 53.7 Å² and 195 atoms; the film is strained by +0.4% and −2.9% in the plane and +0.5% along its normal", "values": {"valence_offset_eV": -1.08, "conduction_offset_eV": 1.25, "work_of_separation_J_per_m2": 2.06, "shortest_distance_across_A": 2.07, "interface_dipole_eV": 1.84, "alignment": "straddling (type I), with the lower conduction edge in NaO and the higher valence edge in NaO"}, "standard_errors": {}, "definitions": {"valence_offset_eV": "The film's valence edge less the substrate's.", "conduction_offset_eV": "The film's conduction edge less the substrate's.", "work_of_separation_J_per_m2": "The energy to part the interface into two relaxed slabs, with the film still strained.", "shortest_distance_across_A": "The shortest distance between an atom of the substrate and one of the film.", "interface_dipole_eV": "How far joining raises the film's levels against the substrate's, from where a common vacuum level puts them."}, "search": ["the learned potential PET-MAD, with D3's dispersion, relaxed 32 placings, and has a work of separation of 2.18 J/m² for this one", "NaO ends, before relaxing and in one cell of its face, in NaO₂, Na at 0.3 Å, Na₂O₂ at 1.9 Å", "HfO₂ ends, before relaxing and in one cell of its face, in HfO₂, HfO₂ at 1.8 Å"], "other_endings": [], "bonding": "shortest distance across 2.07 Å (Hf–O, the film's atom first); contacts within 1.17 times their covalent radii and 0.7 Å of both atoms' shortest: Hf–O 7.4 per nm² at 2.07–2.25 Å, O–Na 16.8 per nm² at 2.14–2.51 Å", "structure": {"cell_A": [[0.0, 6.106, 0.0], [-8.8, 0.0, 0.0], [0.0, 0.0, 53.76]], "symbols": "Na O O Na Na Na O O Na O O Na Na O O Na Na Na O O Na O O Na Na O O Na Na Na O O Na O O Na Na O O Na Na Na O O Na O O Na Na O O Na Na Na O O Na O O Na Na O O Na Na Na O O Na O O Na Na O O Na Na Na O O Na O O Na Na O O Na Na Na O O Na O O Na Hf O O Hf O O Hf O O Hf O O Hf O O Hf O O Hf O O Hf O O Hf O O Hf O O Hf O O Hf O O Hf O O Hf O O Hf O O Hf O O Hf O O Hf O O Hf O O Hf O O Hf O O Hf O O Hf O O Hf O O Hf O O Hf O O Hf O O Hf O O Hf O O Hf O O Hf O O Hf O O Hf O O", "substrate_atoms": 96, "positions_from_the_learned_potential_A": [[-2.2, 4.46, 6.93], [-0.76, 6.07, 7.15], [-3.65, 6.07, 7.13], [-4.4, 2.0, 7.18], [-4.4, 4.88, 8.86], [-2.2, 0.82, 8.78], [-1.44, 3.07, 8.69], [-2.96, 3.06, 8.7], [-4.4, 2.13, 10.36], [-0.77, 0.01, 10.58], [-3.63, 0.01, 10.58], [-2.2, 4.17, 10.72], [-2.2, 1.12, 12.14], [-0.77, 3.05, 12.32], [-3.63, 3.05, 12.32], [-4.4, 5.19, 12.49], [-4.4, 1.83, 14.08], [-2.2, 3.87, 14.08], [-1.44, 6.11, 14.08], [-2.96, 6.11, 14.08], [-4.4, 5.19, 15.67], [-0.77, 3.05, 15.84], [-3.63, 3.05, 15.84], [-2.2, 1.12, 16.01], [-2.2, 4.17, 17.43], [-0.77, 6.11, 17.6], [-3.63, 6.11, 17.6], [-4.4, 2.14, 17.78], [-4.4, 4.89, 19.37], [-2.2, 0.82, 19.37], [-1.44, 3.05, 19.37], [-2.96, 3.05, 19.37], [-4.4, 2.14, 20.95], [-0.77, 0.0, 21.13], [-3.63, 0.0, 21.13], [-2.2, 4.17, 21.3], [-2.18, 1.04, 22.72], [-0.77, 2.97, 23.0], [-3.64, 3.03, 22.88], [-4.43, 5.23, 23.07], [-4.25, 1.74, 24.7], [-2.35, 3.86, 24.52], [-1.45, 5.89, 24.52], [-2.96, 6.0, 24.62], [-4.06, 5.29, 26.72], [-7.48, 3.51, 26.7], [-3.12, 3.08, 26.64], [-0.93, 3.13, 27.27], [-6.6, 4.46, 6.93], [-5.16, 6.07, 7.15], [-8.05, 6.07, 7.13], [-0.0, 2.0, 7.18], [-0.0, 4.88, 8.86], [-6.6, 0.82, 8.78], [-5.84, 3.07, 8.69], [-7.36, 3.06, 8.7], [-0.0, 2.13, 10.36], [-5.17, 0.01, 10.58], [-8.03, 0.01, 10.58], [-6.6, 4.17, 10.72], [-6.6, 1.12, 12.14], [-5.17, 3.05, 12.32], [-8.03, 3.05, 12.32], [0.0, 5.19, 12.49], [0.0, 1.83, 14.08], [-6.6, 3.87, 14.08], [-5.84, 6.11, 14.08], [-7.36, 6.11, 14.08], [0.0, 5.19, 15.67], [-5.17, 3.05, 15.84], [-8.03, 3.05, 15.84], [-6.6, 1.12, 16.01], [-6.6, 4.17, 17.43], [-5.17, 6.11, 17.6], [-8.03, 6.11, 17.6], [0.0, 2.14, 17.78], [0.0, 4.89, 19.37], [-6.6, 0.82, 19.37], [-5.84, 3.05, 19.37], [-7.36, 3.05, 19.37], [0.0, 2.14, 20.95], [-5.17, 0.0, 21.13], [-8.03, 0.0, 21.13], [-6.6, 4.17, 21.3], [-6.59, 1.19, 22.71], [-5.16, 3.08, 22.95], [-8.04, 3.02, 22.99], [-8.77, 5.15, 23.03], [-0.08, 1.68, 24.8], [-6.48, 4.03, 24.67], [-5.82, 0.16, 24.64], [-7.32, 0.07, 24.48], [-8.69, 5.38, 26.08], [-4.4, 2.32, 26.81], [-6.66, 4.77, 26.87], [-6.68, 1.17, 26.72], [-1.11, 0.12, 46.51], [-3.23, 0.22, 46.83], [-1.83, 2.17, 46.77], [-4.02, 5.24, 45.19], [-1.88, 5.18, 44.95], [-0.38, 1.11, 44.94], [-0.94, 0.42, 43.02], [-2.95, 0.64, 43.03], [-1.46, 2.66, 43.17], [-3.81, 5.51, 41.32], [-1.75, 5.35, 41.32], [-0.28, 1.28, 41.32], [-0.9, 0.44, 39.53], [-2.97, 0.6, 39.53], [-1.5, 2.64, 39.53], [-3.81, 5.51, 37.74], [-1.75, 5.35, 37.74], [-0.28, 1.28, 37.74], [-0.9, 0.44, 35.95], [-2.97, 0.6, 35.95], [-1.5, 2.64, 35.95], [-3.81, 5.51, 34.16], [-1.75, 5.35, 34.16], [-0.28, 1.28, 34.16], [-0.91, 0.45, 32.36], [-2.92, 0.65, 32.57], [-1.43, 2.6, 32.29], [-4.0, 5.35, 30.33], [-1.89, 5.45, 30.62], [-8.77, 1.02, 30.46], [-1.05, 0.46, 28.84], [-3.14, 0.31, 28.55], [-1.75, 2.42, 29.1], [-4.05, 2.16, 46.51], [-6.16, 2.26, 46.83], [-4.76, 4.21, 46.77], [-6.95, 1.17, 45.19], [-4.81, 1.11, 44.95], [-3.31, 3.15, 44.94], [-3.88, 2.45, 43.02], [-5.88, 2.68, 43.03], [-4.39, 4.69, 43.17], [-6.75, 1.44, 41.32], [-4.68, 1.28, 41.32], [-3.21, 3.31, 41.32], [-3.84, 2.48, 39.53], [-5.9, 2.63, 39.53], [-4.43, 4.67, 39.53], [-6.75, 1.44, 37.74], [-4.68, 1.28, 37.74], [-3.21, 3.31, 37.74], [-3.84, 2.48, 35.95], [-5.9, 2.63, 35.95], [-4.43, 4.67, 35.95], [-6.75, 1.44, 34.16], [-4.68, 1.28, 34.16], [-3.21, 3.31, 34.16], [-3.79, 2.42, 32.38], [-5.89, 2.6, 32.3], [-4.59, 4.83, 32.29], [-6.7, 1.42, 30.7], [-4.55, 1.24, 30.59], [-3.29, 3.4, 30.65], [-3.86, 2.3, 28.82], [-6.18, 2.08, 28.8], [-4.73, 4.25, 28.77], [-6.98, 4.2, 46.51], [-0.3, 4.29, 46.83], [-7.7, 0.14, 46.77], [-1.08, 3.21, 45.19], [-7.74, 3.14, 44.95], [-6.24, 5.18, 44.94], [-6.81, 4.49, 43.02], [-0.02, 4.71, 43.03], [-7.32, 0.62, 43.17], [-0.88, 3.48, 41.32], [-7.62, 3.32, 41.32], [-6.15, 5.35, 41.32], [-6.77, 4.51, 39.53], [-0.03, 4.67, 39.53], [-7.37, 0.6, 39.53], [-0.88, 3.48, 37.74], [-7.62, 3.32, 37.74], [-6.15, 5.35, 37.74], [-6.77, 4.51, 35.95], [-0.03, 4.67, 35.95], [-7.37, 0.6, 35.95], [-0.88, 3.48, 34.16], [-7.62, 3.32, 34.16], [-6.15, 5.35, 34.16], [-6.77, 4.54, 32.35], [-0.07, 4.68, 32.34], [-7.33, 0.53, 32.44], [-0.97, 3.63, 30.56], [-7.66, 3.29, 30.62], [-6.32, 5.44, 30.34], [-6.82, 4.02, 28.79], [-0.09, 4.68, 28.79], [-0.19, 1.06, 27.21]], "relaxed_positions_A": [[-2.2, 4.46, 6.93], [-0.76, 6.07, 7.15], [-3.65, 6.07, 7.13], [-4.4, 2.0, 7.18], [-4.4, 4.88, 8.86], [-2.2, 0.82, 8.78], [-1.44, 3.07, 8.69], [-2.96, 3.06, 8.7], [-4.4, 2.13, 10.36], [-0.77, 0.01, 10.58], [-3.63, 0.01, 10.58], [-2.2, 4.17, 10.72], [-2.2, 1.12, 12.14], [-0.77, 3.05, 12.32], [-3.63, 3.05, 12.32], [-4.4, 5.19, 12.49], [-4.4, 1.83, 14.08], [-2.2, 3.87, 14.08], [-1.44, 6.11, 14.08], [-2.96, 6.11, 14.08], [-4.4, 5.19, 15.67], [-0.77, 3.05, 15.84], [-3.63, 3.05, 15.84], [-2.2, 1.12, 16.01], [-2.2, 4.17, 17.43], [-0.77, 6.11, 17.6], [-3.63, 6.11, 17.6], [-4.4, 2.14, 17.78], [-4.4, 4.89, 19.37], [-2.2, 0.82, 19.37], [-1.44, 3.05, 19.37], [-2.96, 3.05, 19.37], [-4.4, 2.14, 20.95], [-0.77, 0.0, 21.13], [-3.63, 0.0, 21.13], [-2.2, 4.17, 21.3], [-2.18, 1.04, 22.73], [-0.78, 2.97, 23.0], [-3.63, 3.02, 22.89], [-4.42, 5.22, 23.08], [-4.25, 1.7, 24.7], [-2.34, 3.84, 24.54], [-1.45, 5.87, 24.54], [-2.95, 5.98, 24.64], [-4.12, 5.27, 26.72], [-7.46, 3.55, 26.73], [-3.1, 3.02, 26.77], [-0.91, 3.15, 27.29], [-6.6, 4.46, 6.93], [-5.16, 6.07, 7.15], [-8.05, 6.07, 7.13], [-0.0, 2.0, 7.18], [-0.0, 4.88, 8.86], [-6.6, 0.82, 8.78], [-5.84, 3.07, 8.69], [-7.36, 3.06, 8.7], [-0.0, 2.13, 10.36], [-5.17, 0.01, 10.58], [-8.03, 0.01, 10.58], [-6.6, 4.17, 10.72], [-6.6, 1.12, 12.14], [-5.17, 3.05, 12.32], [-8.03, 3.05, 12.32], [0.0, 5.19, 12.49], [0.0, 1.83, 14.08], [-6.6, 3.87, 14.08], [-5.84, 6.11, 14.08], [-7.36, 6.11, 14.08], [0.0, 5.19, 15.67], [-5.17, 3.05, 15.84], [-8.03, 3.05, 15.84], [-6.6, 1.12, 16.01], [-6.6, 4.17, 17.43], [-5.17, 6.11, 17.6], [-8.03, 6.11, 17.6], [0.0, 2.14, 17.78], [0.0, 4.89, 19.37], [-6.6, 0.82, 19.37], [-5.84, 3.05, 19.37], [-7.36, 3.05, 19.37], [0.0, 2.14, 20.95], [-5.17, 0.0, 21.13], [-8.03, 0.0, 21.13], [-6.6, 4.17, 21.3], [-6.58, 1.19, 22.71], [-5.16, 3.06, 22.96], [-8.04, 3.01, 23.0], [-8.77, 5.14, 23.03], [-0.08, 1.65, 24.78], [-6.46, 4.02, 24.7], [-5.82, 0.14, 24.64], [-7.31, 0.05, 24.48], [-8.69, 5.39, 26.1], [-4.48, 2.46, 26.77], [-6.67, 4.84, 26.89], [-6.68, 1.18, 26.73], [-1.11, 0.16, 46.51], [-3.23, 0.25, 46.83], [-1.83, 2.21, 46.77], [-4.01, 5.27, 45.19], [-1.87, 5.21, 44.95], [-0.38, 1.15, 44.94], [-0.94, 0.45, 43.02], [-2.95, 0.67, 43.03], [-1.46, 2.69, 43.17], [-3.81, 5.54, 41.32], [-1.75, 5.39, 41.32], [-0.28, 1.31, 41.32], [-0.9, 0.47, 39.53], [-2.97, 0.63, 39.53], [-1.5, 2.67, 39.53], [-3.81, 5.54, 37.74], [-1.75, 5.39, 37.74], [-0.28, 1.31, 37.74], [-0.9, 0.47, 35.95], [-2.97, 0.63, 35.95], [-1.5, 2.67, 35.95], [-3.81, 5.54, 34.16], [-1.75, 5.39, 34.16], [-0.28, 1.31, 34.16], [-0.91, 0.49, 32.35], [-2.91, 0.69, 32.59], [-1.43, 2.63, 32.27], [-4.02, 5.39, 30.32], [-1.92, 5.51, 30.64], [-8.75, 1.0, 30.46], [-1.07, 0.49, 28.84], [-3.16, 0.35, 28.52], [-1.74, 2.43, 29.13], [-4.05, 2.19, 46.51], [-6.16, 2.29, 46.83], [-4.76, 4.24, 46.77], [-6.95, 1.2, 45.19], [-4.81, 1.14, 44.95], [-3.31, 3.18, 44.94], [-3.88, 2.49, 43.02], [-5.88, 2.71, 43.03], [-4.39, 4.73, 43.17], [-6.75, 1.47, 41.32], [-4.68, 1.32, 41.32], [-3.21, 3.34, 41.32], [-3.84, 2.51, 39.53], [-5.9, 2.66, 39.53], [-4.43, 4.7, 39.53], [-6.75, 1.47, 37.74], [-4.68, 1.32, 37.74], [-3.21, 3.34, 37.74], [-3.84, 2.51, 35.95], [-5.9, 2.66, 35.95], [-4.43, 4.7, 35.95], [-6.75, 1.47, 34.16], [-4.68, 1.32, 34.16], [-3.21, 3.34, 34.16], [-3.79, 2.45, 32.37], [-5.89, 2.64, 32.32], [-4.58, 4.86, 32.29], [-6.7, 1.44, 30.71], [-4.54, 1.27, 30.61], [-3.29, 3.43, 30.62], [-3.85, 2.34, 28.78], [-6.17, 2.09, 28.81], [-4.75, 4.29, 28.77], [-6.98, 4.23, 46.51], [-0.29, 4.32, 46.83], [-7.7, 0.17, 46.77], [-1.08, 3.24, 45.19], [-7.74, 3.18, 44.95], [-6.24, 5.22, 44.94], [-6.81, 4.52, 43.02], [-0.02, 4.74, 43.03], [-7.32, 0.66, 43.17], [-0.88, 3.51, 41.32], [-7.61, 3.35, 41.32], [-6.14, 5.38, 41.32], [-6.77, 4.54, 39.53], [-0.03, 4.7, 39.53], [-7.36, 0.63, 39.53], [-0.88, 3.51, 37.74], [-7.61, 3.35, 37.74], [-6.14, 5.38, 37.74], [-6.77, 4.54, 35.95], [-0.03, 4.7, 35.95], [-7.36, 0.63, 35.95], [-0.88, 3.51, 34.16], [-7.61, 3.35, 34.16], [-6.14, 5.38, 34.16], [-6.77, 4.57, 32.35], [-0.07, 4.71, 32.34], [-7.33, 0.56, 32.45], [-0.98, 3.69, 30.56], [-7.67, 3.3, 30.62], [-6.33, 5.46, 30.35], [-6.83, 4.03, 28.79], [-0.12, 4.69, 28.8], [-0.17, 1.08, 27.22]], "largest_force_eV_per_A": 0.064}, "notes_on_the_results": {"warnings": ["The joined cell has rearranged, moving an atom of Na in NaO by 2.5 Å and an atom of O in HfO₂ by 2.3 Å, and another search could end elsewhere.", "The crystals have begun to react or mix, and the values include that. These atoms have lost at least half of their shortest bonds to their own crystal, and are bonded to the other: 1 Na of NaO (from O to O) and 1 O of HfO₂ (from Hf to Na).", "Alone, the slab of NaO has rearranged, moving an atom of Na by 1.8 Å. Its bare levels are that slab's, and the work is measured against it."]}, "run_times": ["structure search with the learned potential PET-MAD and D3 (195 atoms): 578 s on 16 vCPUs (AMD EPYC).", "r²SCAN+rVV10 potentials and edges of a bulk crystal in our DFT code, 2 runs (6 to 12 atoms): 4 to 7 s each on 16 vCPUs (AMD EPYC).", "HSE06 band edges of a bulk crystal in our DFT code, 2 runs (6 to 12 atoms): 7 to 8 s each on 16 vCPUs (AMD EPYC).", "r²SCAN+rVV10 relaxation of a slab in our DFT code, 3 runs (96 to 195 atoms): 57 to 539 s each on 16 vCPUs (AMD EPYC).", "r²SCAN+rVV10 single point of a slab in our DFT code, 3 runs (96 to 195 atoms): 115 to 576 s each on 16 vCPUs (Intel Xeon)."]}